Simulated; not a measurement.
{"subject": "Segregation of Sn to the (11-22)[1-100] symmetric tilt boundary of Ru (hcp)", "series": ["Guests at the (11-22)[1-100] symmetric tilt boundary of Ru (hcp), in which the guest changes", "Sn at the grain boundaries of Ru (hcp), in which the boundary changes", "Sn at the (11-22)[1-100] symmetric tilt boundary of hcp metals, in which the host changes"], "method": "Plane-wave PAW r²SCAN, at a cutoff of 450 eV, with no spin–orbit coupling, zero-point energy or entropy. The periodic cell has 176 sites and one guest for every 0.95 nm² of the boundary, 10.1 Å from its images. Its size is fixed, and its second boundary, whose atoms are held, is 12.7 Å away. The learned potential PET-MAD proposed forms at the boundary from 19 starts. r²SCAN relaxed 4 of those forms, mostly the likeliest to be lowest. The perfect crystal, in a cell of 96 sites, was searched likewise. The starts had the guest both on sites and in holes, and an atom that it replaces goes to the perfect crystal. A guest beside a vacancy wasn't tried, and a large one may lie lower there. Relaxations ran to 0.015 eV/Å, looser than the program's default, on 4 k-points with a Gaussian smearing of 0.25 eV. Each energy is a single point on 25 k-points, at a smearing of 0.15 eV, with a search for lower electronic states, extrapolated to no smearing. In those the program solves a few k-points and interpolates to the rest, which isn't its default, and the search's trials take a coarser mesh. The other cells' meshes are about as dense. The other methods are such single points on r²SCAN's lowest structures, scaled to their own volume of Ru: PBEsol (360 eV, lengths × 0.9954) and RPBE (360 eV, lengths × 1.0116). Neighbours are an element's atoms up to 1.25 times as far as its nearest. A segregation energy is a form's energy less that of the guest's lowest form in the perfect crystal, so a negative one means that the boundary binds it. Whether the guest would dissolve or precipitate isn't tested.", "known_errors": "In our tests on 14 cases in metals, twice the area moved the lowest segregation energy by 0.04 eV on average (6% of the mean size, and at most 0.20 eV), and the change in the work of separation by 0.05 eV on average (5% of the mean size, and at most 0.39 eV). Harder searches on other potentials found a form over 0.05 eV lower, in the bulk or at the boundary, in none of 40 random cases, and on the faces in 1 of 40.", "lab_check": "This sort missed its lab check, of segregation energies in metals. Differences between guests' enthalpies in one metal were off by 0.43 eV, or 139% of their measured size. The median of three of our higher-energy boundaries stood for a polycrystal. Ours is the lowest site's energy at 0 K, while a measurement is made hot, and averages over many sites.", "clean_boundary": {"method": "r²SCAN", "crystal": "hcp", "disorientation_deg": 64.8, "energy_J_m2": 0.768, "excess_volume_A": 0.13, "work_of_separation_J_m2": 6.07, "roomiest_hole_radius_A": 2.03, "roomiest_hole_radius_in_the_bulk_A": 1.89, "repeat_in_coincidence_cells": 1, "found_by": "A search of 2,347 trials on interatomic potentials, ranked by the learned PET-MAD, varied the grains' slide, the boundary's number of atoms and its repeat, at the crystal's composition. r²SCAN relaxed the lowest candidates, and this is the lowest of those that ended soundly, or the simplest that ties with it."}, "in_the_perfect_crystal": [{"form": "in place of Ru", "r²SCAN": {"site_without_the_guest": {"neighbours": "12 Ru at a mean 2.67 Å", "Voronoi_volume_A3": 13.5}, "guest_to_neighbours_A": {"Ru": [2.72, 2.72, 2.72, 2.72, 2.72, 2.72, 2.76, 2.76, 2.76, 2.76, 2.76, 2.77]}, "guest_Voronoi_volume_A3": 14.5, "largest_move_of_the_host_A": 0.08, "guest_Bader_charge_e": 0.64}}], "at_the_boundary": [{"form": "in place of Ru, on the plane (the roomiest site)", "such_places_per_nm2": 8.46, "r²SCAN": {"site_without_the_guest": {"neighbours": "12 Ru at a mean 2.71 Å", "Voronoi_volume_A3": 14.2}, "guest_to_neighbours_A": {"Ru": [2.68, 2.76, 2.76, 2.77, 2.77, 2.77, 2.77, 2.78, 2.78, 2.78, 2.83, 2.83]}, "guest_Voronoi_volume_A3": 15.3, "largest_move_of_the_host_A": 0.1, "guest_Bader_charge_e": 0.61, "segregation_energy_eV": -0.56}}, {"form": "in place of Ru, 1.2 Å from the plane", "such_places_per_nm2": 16.92, "r²SCAN": {"site_without_the_guest": {"neighbours": "11 Ru at a mean 2.66 Å", "Voronoi_volume_A3": 13.8}, "guest_to_neighbours_A": {"Ru": [2.59, 2.7, 2.7, 2.71, 2.73, 2.74, 2.75, 2.75, 2.76, 2.76, 2.83]}, "guest_Voronoi_volume_A3": 15.0, "largest_move_of_the_host_A": 0.1, "guest_Bader_charge_e": 0.61, "segregation_energy_eV": -0.27}}, {"form": "in place of Ru, 2.3 Å from the plane", "such_places_per_nm2": 16.92, "r²SCAN": {"site_without_the_guest": {"neighbours": "12 Ru at a mean 2.68 Å", "Voronoi_volume_A3": 13.6}, "guest_to_neighbours_A": {"Ru": [2.71, 2.72, 2.72, 2.73, 2.73, 2.75, 2.76, 2.76, 2.77, 2.79, 2.79, 2.8]}, "guest_Voronoi_volume_A3": 14.7, "largest_move_of_the_host_A": 0.11, "guest_Bader_charge_e": 0.62, "segregation_energy_eV": -0.16}}, {"form": "in place of Ru, 3.5 Å from the plane (the tightest site)", "such_places_per_nm2": 16.92, "r²SCAN": {"site_without_the_guest": {"neighbours": "12 Ru at a mean 2.67 Å", "Voronoi_volume_A3": 13.4}, "guest_to_neighbours_A": {"Ru": [2.7, 2.71, 2.71, 2.72, 2.73, 2.73, 2.73, 2.75, 2.75, 2.76, 2.78, 2.8]}, "guest_Voronoi_volume_A3": 14.5, "largest_move_of_the_host_A": 0.09, "guest_Bader_charge_e": 0.63, "segregation_energy_eV": -0.02}}], "lowest_form": {"segregation_energy_eV": {"r²SCAN": -0.56, "PBEsol": -0.58, "RPBE": -0.53}, "agreement": "The methods agree on the sign. In r²SCAN, PBEsol and RPBE the boundary binds the guest. They span 0.05 eV, or 9% of the largest."}, "cohesion": {"method": "The cell is parted at the weakest cut that was found for the clean boundary (others may be as weak) by 13 Å of vacuum, with a dipole correction, and relaxed. The change in the work of separation is the guest's energy on the faces less that in its lowest form at the boundary (Rice and Wang's measure), so a positive one strengthens it and a negative one embrittles it. This is ideal brittle parting, with no plasticity, and it matters only as far as the guest gathers there. r²SCAN relaxed 2 of the potential's forms on the faces.", "lab_check": "This sort passed its lab check, of the sign of a guest's effect on cohesion in metals. Most of those measurements are loose, and the size of the change is unchecked.", "doubts": ["Some of these results are doubtful; see the notes after them."], "with_the_guest_in_its_lowest_form_on_or_just_under_either_face": {"form": "in place of Ru, 0.4 Å beyond the outermost plane of a face", "r²SCAN": {"site_without_the_guest": {"neighbours": "7 Ru at a mean 2.61 Å"}, "guest_off_that_site_A": 0.39, "guest_to_neighbours_A": {"Ru": [2.71, 2.78, 2.8, 2.81, 2.87, 2.89, 2.92]}, "largest_move_of_the_host_A": 0.13, "guest_Bader_charge_e": 0.29, "change_in_work_function_eV": -0.05, "segregation_energy_eV": -2.88}, "change_in_work_of_separation_eV_per_guest": {"r²SCAN": -2.32, "PBEsol": -2.38, "RPBE": -2.16}, "at_this_coverage": {"r²SCAN": {"J_m2": -0.39, "percent_of_the_clean_work": -6.5}}, "agreement": "The methods agree on the sign. In r²SCAN, PBEsol and RPBE it lowers the work of separation of the boundary. They span 0.22 eV, or 9% of the largest."}, "with_the_guest_left_where_that_cut_finds_it": "the same form", "notes_on_the_results": {"doubts": ["In r²SCAN, on the faces, the cell without the guest is magnetic, which may be an artefact."]}}, "structure": {"about": "The lowest form at the boundary, relaxed in r²SCAN, in Å, from the guest outwards. The boundary is normal to z.", "cell": [[9.367, 5.048, 0.0], [0.0, 10.095, 0.0], [0.0, 0.0, 25.381]], "atoms": "Sn 0.00 0.00 0.00; Ru -0.88 -2.54 0.00; Ru -0.02 -1.40 -2.38; Ru -0.02 -1.40 2.38; Ru 1.54 1.91 1.28; Ru 1.54 1.91 -1.28; Ru 2.37 -0.67 -1.28; Ru 2.37 -0.67 1.28; Ru -0.86 1.19 -2.36; Ru -0.86 1.19 2.36; Ru -0.84 2.65 0.00; Ru -2.44 -0.67 1.26; Ru -2.45 -0.68 -1.26; Ru 1.51 -3.19 1.25; Ru 1.51 -3.19 -1.25; Ru 1.52 0.45 3.50; Ru 1.52 0.44 -3.50; Ru -3.18 1.88 -1.25; Ru -3.18 1.88 1.25; Ru -0.03 3.67 2.32; Ru -0.03 3.67 -2.32; Ru 3.85 -2.45 0.00; Ru -0.84 -3.90 -2.33; Ru -0.84 -3.90 2.33; Ru 3.85 1.17 -2.34; Ru 3.85 1.17 2.34; Ru 3.86 2.61 0.00; Ru 4.66 0.07 0.00; Ru -3.19 -3.19 1.26; Ru -3.19 -3.19 -1.26; Ru 2.30 -2.08 3.51; Ru 2.30 -2.08 -3.51; Ru -0.82 -0.28 4.64; Ru -0.82 -0.28 -4.64; Ru -2.38 -2.08 3.51; Ru -2.38 -2.08 -3.51; Ru -3.17 0.45 -3.51; Ru -3.17 0.45 3.51; Ru -0.03 -4.98 0.00; Ru 2.32 4.41 -1.26; Ru 2.32 4.41 1.26; Ru 2.30 2.97 3.52; Ru 2.30 2.97 -3.52; Ru -0.04 2.24 4.64; Ru -0.04 2.24 -4.64; Ru -2.39 2.97 3.52; Ru -2.39 2.97 -3.52; Ru 4.66 -1.36 -2.32; Ru 4.66 -1.36 2.32; Ru -0.05 -2.80 4.62; Ru -0.05 -2.80 -4.62; Ru 3.86 -0.28 4.63; Ru 3.86 -0.28 -4.63; Ru 1.51 -1.01 5.79; Ru 1.52 -1.01 -5.79; Ru -2.38 -5.69 1.26; Ru -2.38 -5.69 -1.26; Ru 4.66 3.69 -2.33; Ru 4.67 3.69 2.33; Ru 2.30 1.51 5.79; Ru 2.30 1.51 -5.79; Ru -2.38 1.51 5.79; Ru -2.39 1.51 -5.79; Ru -3.17 -4.61 -3.52; Ru -3.17 -4.61 3.52; Ru -3.17 -1.02 5.79; Ru -3.17 -1.02 -5.79; Ru 1.51 5.49 3.51; Ru 1.51 5.49 -3.51; Ru 4.65 5.14 0.00; Ru 4.64 2.24 -4.64; Ru 4.64 2.24 4.64; Ru -0.04 0.79 6.91; Ru -0.04 0.79 -6.91; Ru -0.83 -5.33 4.63; Ru -0.83 -5.33 -4.64; Ru 2.30 -3.54 5.79; Ru 2.30 -3.54 -5.79; Ru -0.83 -1.73 6.91; Ru -0.83 -1.73 -6.91; Ru -2.39 -3.54 5.79; Ru -2.39 -3.54 -5.80; Ru 1.51 4.03 5.79; Ru 1.51 4.03 -5.79; Ru 3.84 6.21 2.33; Ru 3.84 6.22 -2.33; Ru 3.86 4.77 4.63; Ru 3.86 4.77 -4.63; Ru -0.83 3.32 6.91; Ru -0.83 3.32 -6.92; Ru 3.86 -1.73 6.91; Ru 3.86 -1.73 -6.91; Ru -0.04 -4.25 6.92; Ru -0.04 -4.25 -6.92; Ru 4.64 0.79 6.91; Ru 4.64 0.79 -6.91; Ru 2.30 0.06 8.07; Ru 2.30 0.06 -8.07; Ru -2.39 0.06 8.07; Ru -2.39 0.06 -8.07; Ru 1.52 -2.47 8.07; Ru 1.52 -2.47 -8.07; Ru 3.86 3.32 6.91; Ru 3.86 3.32 -6.91; Ru 1.52 2.58 8.07; Ru 1.52 2.58 -8.07; Ru -3.17 -6.06 5.79; Ru -3.17 -6.06 -5.79; Ru -3.17 -2.47 -8.07; Ru -3.17 -2.47 8.07; Ru -3.17 2.58 8.07; Ru -3.17 2.58 -8.07; Ru -0.04 -0.66 9.19; Ru -0.04 -0.66 -9.19; Ru -0.83 1.86 9.19; Ru -0.83 1.86 -9.19; Ru -0.83 -3.19 9.19; Ru -0.83 -3.19 -9.19; Ru -2.39 -4.99 8.07; Ru -2.39 -4.99 -8.07; Ru 4.64 7.29 -4.63; Ru 4.64 7.29 4.63; Ru 2.29 5.11 -8.07; Ru 2.30 5.11 8.07; Ru 3.85 1.86 9.19; Ru 3.85 1.86 -9.19; Ru 4.64 5.84 6.91; Ru 4.64 5.84 -6.91; Ru -0.04 4.38 9.19; Ru -0.04 4.38 -9.19; Ru 4.64 -0.66 9.19; Ru 4.64 -0.66 -9.19; Ru 1.50 1.14 10.37; Ru 1.50 1.14 -10.37; Ru 2.31 -1.38 10.37; Ru 2.31 -1.38 -10.37; Ru -2.37 -1.38 10.37; Ru -2.37 -1.38 -10.37; Ru -3.19 1.14 10.37; Ru -3.19 1.14 -10.37; Ru 1.50 -3.91 10.37; Ru 1.50 -3.91 -10.37; Ru 4.64 4.39 9.19; Ru 4.64 4.38 -9.19; Ru 2.31 3.66 10.37; Ru 2.31 3.66 -10.37; Ru -2.37 3.66 10.37; Ru -2.37 3.66 -10.37; Ru -0.84 0.43 11.44; Ru -0.84 0.43 -11.44; Ru -3.19 -3.91 10.37; Ru -3.19 -3.91 -10.37; Ru -0.03 -2.09 11.44; Ru -0.03 -2.09 -11.44; Ru -0.03 2.95 11.44; Ru -0.03 2.95 -11.44; Ru 3.84 0.43 11.44; Ru 3.84 0.43 -11.44; Ru 3.85 6.91 9.19; Ru 3.85 6.91 -9.19; Ru -0.84 -4.62 11.44; Ru -0.84 -4.62 -11.44; Ru 4.65 -2.09 11.44; Ru 4.65 -2.09 -11.44; Ru 4.65 2.95 11.44; Ru 4.65 2.95 -11.44; Ru 1.50 -0.30 12.69; Ru -3.19 -0.30 12.69; Ru 2.31 2.22 12.69; Ru -2.37 2.22 12.69; Ru 2.31 -2.83 12.69; Ru -2.37 -2.83 12.69; Ru 3.84 5.48 11.44; Ru 3.84 5.48 -11.44; Ru 1.50 4.74 12.69; Ru -3.19 -5.35 12.69"}, "run_times": ["relaxations with the learned potential PET-MAD, which propose the guest's sites, 3 runs (96 to 176 atoms): 121 to 193 s each on 16 vCPUs (AMD EPYC, Intel Xeon).", "r²SCAN relaxation, 5 runs (96 to 176 atoms): 79 to 535 s each on 8 vCPUs (AMD EPYC).", "r²SCAN single point, with a search for lower electronic states, in the DFT code, 2 runs (96 atoms): 659 to 1,020 s each on 8 vCPUs (AMD EPYC).", "PBEsol stresses of the perfect crystal, for its lattice, in the DFT code (2 atoms): 13 s on 16 vCPUs (AMD EPYC).", "PBEsol single point, with a search for lower electronic states, in the DFT code, 2 runs (96 atoms): 295 to 375 s each on 8 vCPUs (AMD EPYC).", "RPBE stresses of the perfect crystal, for its lattice, in the DFT code (2 atoms): 13 s on 16 vCPUs (AMD EPYC).", "RPBE single point, with a search for lower electronic states, in the DFT code, 2 runs (96 atoms): 255 to 399 s each on 8 vCPUs (AMD EPYC).", "r²SCAN relaxation, 5 runs (176 atoms): 340 to 484 s each on 16 vCPUs (AMD EPYC 9755).", "r²SCAN single point, with a search for lower electronic states, in the DFT code, 2 runs (176 atoms): 58 to 324 s each on one H200.", "r²SCAN single point, with a search for lower electronic states, in the DFT code, 4 runs (176 atoms): 1,900 to 2,796 s each on 16 vCPUs (Intel Xeon).", "PBEsol single point, with a search for lower electronic states, in the DFT code (176 atoms): 888 s on 16 vCPUs (AMD EPYC).", "PBEsol single point, with a search for lower electronic states, in the DFT code, 2 runs (176 atoms): 25 to 26 s each on one H200.", "RPBE single point, with a search for lower electronic states, in the DFT code (176 atoms): 813 s on 16 vCPUs (Intel Xeon).", "RPBE single point, with a search for lower electronic states, in the DFT code, 2 runs (176 atoms): 29 to 32 s each on one H200.", "r²SCAN relaxation, in which at least one calculation stopped for want of memory, 3 runs: 288 to 15,587 s each on 16 vCPUs (AMD EPYC, Intel Xeon).", "r²SCAN relaxation (176 atoms): 170 s on one H200.", "r²SCAN relaxation (177 atoms): 5,242 s on 32 vCPUs (Intel Xeon).", "r²SCAN relaxation, 2 runs (176 atoms): 163 to 188 s each on one H100.", "r²SCAN single point, with a search for lower electronic states, in the DFT code, 2 runs (176 to 177 atoms): 114 to 119 s each on one H100.", "PBEsol single point, with a search for lower electronic states, in the DFT code (176 atoms): 26 s on one H100.", "RPBE single point, with a search for lower electronic states, in the DFT code (176 atoms): 30 s on one H100."]}